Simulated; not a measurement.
{"property": "ideal compressive strength", "host": "CoAl", "host_structure": "B2", "load": "compression along [1 0 0]", "series": ["Ideal strengths of B2 CoAl", "The ideal strength of B2 crystals in compression along [1 0 0]"], "definition": "The crystal is shortened along [1 0 0], which is z, with its atoms and the other five stresses relaxed. The stress and strain along z count as positive in compression. The x axis is along [0 1 0]. The ideal strength is the first peak of the true stress against the engineering strain, along a path that keeps the cell's periodicity and the symmetry that the load leaves. It is an upper bound for a crystal with no defects, and real ones usually fail far below it.", "method": "r²SCAN, PBEsol and RPBE each relaxed the crystal and followed its own path, in VASP 6.6.1 (a patched build), in a cell of 2 atoms with 6,750 k-points and Methfessel–Paxton smearing of 0.2 eV. All values are from plane waves to 600 eV and the PAW datasets Co_sv_GW and Al. Stresses were corrected for the basis's Pulay stress. An optimiser of ours relaxed whatever the load's symmetry leaves free, until what was left should change the stress by about 1% or 0.02 GPa, though a point, even the peak, can be some 6% high where the crystal is about to give way. A fall of under 2% or 0.12 GPa isn't counted as a peak. The peak is the highest calculated point, so its strain can be off by half a step, and its stress can be about 2% low. The runs had no spin. r²SCAN's path was tested near its highest stress, and further back if it was unstable there. The test took the phonons by finite displacements (Phonopy), at the 16 wavevectors of a supercell of 32 atoms with 216 k-points, and long waves in every direction from the elastic constants under that stress. It misses instabilities at other wavevectors, and any that has healed by that strain. Wavevectors are in the conventional cell's reciprocal vectors. There is no spin–orbit coupling, zero-point motion or temperature.", "known_errors": "Values of this sort haven't been checked against measurements. In a sample of cases, a finer k-mesh with less smearing moved most peaks by under 1%, but several metals' by up to 7%. Where a curve pauses, the mesh can also decide whether that pause counts as the first peak, and so change the value severalfold. Single points in a second code, our DFT code, on the same structures gave most peak stresses within 2%, and all over 1 GPa within 6%. A metal's first slope is less certain than its peak. ", "doubts": ["Some of these results are doubtful; see the notes after them."], "peak_stress_GPa": {"r2SCAN": null, "PBEsol": null, "RPBE": null}, "agreement": "Fewer than two methods gave a value.", "strain_at_the_peak_percent": {"r2SCAN": null, "PBEsol": null, "RPBE": null}, "how_the_path_ends": {"r2SCAN": "The stress hadn't clearly fallen at a strain of 30.0%, where the path was ended. Its highest was 206.0 GPa.", "PBEsol": "The stress hadn't clearly fallen at a strain of 30.0%, where the path was ended. Its highest was 201.0 GPa.", "RPBE": "The stress hadn't clearly fallen at a strain of 30.0%, where the path was ended. Its highest was 179.1 GPa."}, "earlier_instability": "In r²SCAN the path becomes unstable at about 7.4% strain and 29.0 GPa, which is 14% of its highest stress, by a long elastic wave that runs along about (0.7, -0.7, 0) in x, y and z and moves the atoms along (0.7, 0.7, 0). Beyond that the crystal would leave this path. It may fail there, or turn into a less symmetric form that carries more, which wasn't followed.", "unstrained_crystal": {"space_group": "Pm-3m (221)", "conventional_cell_to_which_the_indices_refer": {"r2SCAN": {"a_ang": 2.82}, "PBEsol": {"a_ang": 2.824}, "RPBE": {"a_ang": 2.873}}, "modulus_under_this_load_from_the_elastic_constants_r2SCAN_GPa": 281, "the_same_from_a_parabola_through_the_path's_first_three_points_r2SCAN_GPa": 284, "structure_r2SCAN": {"cell_ang": [[0.0, 0.0, 2.82], [2.82, 0.0, 0.0], [0.0, 2.82, 0.0]], "atoms_ang": ["Co 0.000 0.000 0.000", "Al 1.410 1.410 1.410"]}}, "path_r2SCAN": {"columns": ["strain_percent", "stress_GPa", "energy_meV_per_atom", "volume_change_percent", "strain_along_x_percent", "strain_along_y_percent", "the_Co–Co_bond_that_stretches_most_ang"], "rows": ["0.0 | 0.0 | 0.0 | 0.0 | 0.0 | 0.0 | 2.82", "0.8 | 2.39 | 0.7 | -0.4 | 0.2 | 0.2 | 2.826", "2.0 | 6.39 | 4.4 | -1.0 | 0.5 | 0.5 | 2.834", "4.0 | 13.8 | 18.8 | -2.0 | 1.1 | 1.1 | 2.85", "6.0 | 22.2 | 44.7 | -3.0 | 1.6 | 1.6 | 2.865", "8.0 | 31.7 | 83.9 | -3.9 | 2.2 | 2.2 | 2.882", "10.0 | 42.6 | 138.5 | -4.8 | 2.9 | 2.9 | 2.9", "12.0 | 55.3 | 211.4 | -5.8 | 3.5 | 3.5 | 2.918", "14.0 | 69.4 | 305.3 | -6.7 | 4.2 | 4.2 | 2.938", "16.0 | 85.2 | 423.3 | -7.4 | 5.0 | 5.0 | 2.96", "18.0 | 102.6 | 569.2 | -8.2 | 5.8 | 5.8 | 2.984", "20.0 | 116.5 | 742.8 | -8.2 | 7.1 | 7.1 | 3.021", "22.0 | 125.4 | 940.4 | -6.9 | 9.2 | 9.2 | 3.08", "24.0 | 140.0 | 1165.6 | -6.4 | 11.0 | 11.0 | 3.129", "26.0 | 158.2 | 1425.7 | -6.2 | 12.6 | 12.6 | 3.175", "28.0 | 177.8 | 1728.9 | -5.2 | 14.7 | 14.7 | 3.236", "30.0 | 206.0 | 2086.8 | -5.4 | 16.3 | 16.3 | 3.278"]}, "tests_of_stability_r2SCAN": {"columns": ["strain_percent", "lowest_phonon", "stiffness_of_the_softest_long_wave_GPa"], "rows": ["4.0 | 5.74 THz at q = (0.25, 0.25, 0.25) | 56.5", "6.0 | 5.47 THz at q = (0, 0.5, 0.5) | 24.1", "8.0 | 5.05 THz at q = (0, 0.5, 0.5) | -9.7", "12.0 | 3.93 THz at q = (0, 0.5, 0.5) | -66.6", "20.0 | 3.85i THz at q = (0, 0.5, 0.5) | -116.2", "30.0 | 10.48i THz at q = (0.5, 0, 0.5) | -130.1"]}, "path_PBEsol_strain_percent_and_stress_GPa": "0.0 0.01; 0.8 1.96; 2.0 5.41; 4.0 11.9; 6.0 19.5; 8.0 28.2; 10.0 38.3; 12.0 49.6; 14.0 62.5; 16.0 76.1; 18.0 89.1; 20.0 101.6; 22.0 115.3; 24.0 132.6; 26.0 152.9; 28.0 175.4; 30.0 201.0", "path_RPBE_strain_percent_and_stress_GPa": "0.0 -0.05; 0.8 1.69; 2.0 4.74; 4.0 10.5; 6.0 17.3; 8.0 24.9; 10.0 33.9; 12.0 44.0; 14.0 55.5; 16.0 67.9; 18.0 79.8; 20.0 90.6; 22.0 102.3; 24.0 117.2; 26.0 135.6; 28.0 156.0; 30.0 179.1", "at_the_highest_stress_r2SCAN": {"space_group": "P4/mmm (123)", "stresses_xx_yy_zz_yz_xz_xy_GPa_tension_positive": [-0.43, -0.43, -206.0, 0.0, 0.0, 0.0], "bonds_in_the_cell_with_their_lengths_unstrained_and_here_ang": ["2 Co–Co: 2.82 to 3.28", "2 Al–Al: 2.82 to 3.28", "8 Co–Al: 2.44 to 2.52", "1 Co–Co: 2.82 to 1.97", "1 Al–Al: 2.82 to 1.97"], "structure": {"cell_ang": [[0.0, 0.0, 1.974], [3.278, 0.0, 0.0], [0.0, 3.278, 0.0]], "atoms_ang": ["Co 0.000 0.000 0.000", "Al 1.639 1.639 0.987"]}}, "notes_on_the_results": {"doubts": ["At the highest stress, r²SCAN has a state with moments of up to 0.94 μB that is 36.2 meV an atom lower. On the same structure its stress is about 217.2 GPa, against 206.0 without spin.", "That order isn't included."]}, "run_times": ["r²SCAN relaxation of the crystal, in VASP (2 atoms): 185 s on 16 vCPUs (Intel Xeon).", "r²SCAN relaxations along the path, in VASP (2 atoms): 549 s on 16 vCPUs (AMD EPYC).", "r²SCAN single point at the peak, and a trial of moments, in VASP (2 atoms): 110 s on 16 vCPUs (Intel Xeon).", "r²SCAN phonons and stiffness of the unstrained crystal, in VASP (32 atoms): 1,684 s on 32 vCPUs (AMD EPYC).", "r²SCAN phonons and stiffness of the strained crystal, in VASP, 6 runs (32 atoms): 3,014 to 5,965 s each on 32 vCPUs (AMD EPYC, Intel Xeon).", "PBEsol relaxation of the crystal, in VASP (2 atoms): 27 s on 16 vCPUs (Intel Xeon).", "PBEsol relaxations along the path, in VASP (2 atoms): 744 s on 16 vCPUs (AMD EPYC).", "RPBE relaxation of the crystal, in VASP (2 atoms): 32 s on 16 vCPUs (Intel Xeon).", "RPBE relaxations along the path, in VASP (2 atoms): 442 s on 16 vCPUs (Intel Xeon)."]}